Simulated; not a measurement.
{"formula": "Ba2YAlSe5", "space_group": "P-1", "property": "effective masses", "method": {"name": "r²SCAN+rVV10 without spin–orbit coupling or phonons, as the bare bands' conductivity masses, averaged over each edge's carriers at 300 K", "program": "The DFT code and BoltzTraP2 26.3.1", "known_error": "In our tests against HSE06 with spin–orbit coupling, r²SCAN's mean masses were 8% off for the electrons of 12 semiconductors and 13% off for the holes of nine, which were mostly too light."}, "notes": ["A carrier's mass is the harmonic mean over directions.", "The distance to the next band is the least at one k-point, among the states within 0.1 eV of the edge.", "Coordinates of k are in the reciprocal axes of the conventional cell.", "The remaining notes are on the crystal's structure and ground state.", "The gap in r²SCAN+rVV10 is typically 20 to 30% too narrow, by our tests."], "values": {"electron_mass_mₑ": 0.55, "electron_masses_by_direction_mₑ": {"at 2° from b": 0.34, "at 10° from the normal to the bc plane": 0.62, "at 9° from the normal to the ab plane": 1.2}, "electron_density_of_states_mass_mₑ": 0.61, "effective_density_of_conduction_states_at_300_K_per_cm3": 1.2e+19, "conduction_bottom_at": "zone-boundary point k = (0.5, 0, −0.5)", "distance_to_the_next_conduction_band_eV": 0.91, "hole_mass_mₑ": 0.84, "hole_masses_by_direction_mₑ": {"at 5° from the normal to the ab plane": 0.37, "at 21° from the normal to the ac plane": 2.1, "at 8° from a": 2.4}, "hole_density_of_states_mass_mₑ": 1.1, "effective_density_of_valence_states_at_300_K_per_cm3": 3e+19, "valence_top_at": "Γ", "distance_to_the_next_valence_band_eV": 0.07}, "structure": {"cell": {"a": 7.293, "b": 8.683, "c": 9.424, "alpha": 103.57, "beta": 102.9, "gamma": 107.46}, "sites": [["Ba", "2i", 0.1308, 0.4759, 0.2893], ["Ba", "2i", 0.1627, 0.991, 0.2951], ["Y", "2i", 0.4977, 0.2295, 0.998], ["Al", "2i", 0.3044, 0.3717, 0.6899], ["Se", "2i", 0.008, 0.7582, 0.5057], ["Se", "2i", 0.2037, 0.9108, 0.9453], ["Se", "2i", 0.2117, 0.4076, 0.9252], ["Se", "2i", 0.4815, 0.6499, 0.6876], ["Se", "2i", 0.488, 0.1866, 0.6852]], "relaxed_in": "r²SCAN+rVV10", "starting_structure": "a guess, made by putting other elements into another crystal's structure, and relaxing or resizing it with learned potentials"}, "ground_state": {"method": "r²SCAN+rVV10", "program": "dft", "energy_above_hull_meV_per_atom": 0, "magnetic_order": "none"}, "run_times": {"this_property": ["r²SCAN+rVV10 single point with band energies, 5 runs (18 atoms, 24 k-points): from 21 s (bands at 62 k-points) to 72 s (bands at 320 k-points) on 16 vCPUs (AMD EPYC), summing to 3.8 min.", "BoltzTraP2, band interpolation and Boltzmann transport (18 atoms, 6 bands, 592 irreducible k-points): 9 s on 4 vCPUs (Intel Xeon).", "Together these used 61 vCPU-minutes."]}}